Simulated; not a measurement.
{"series": "Diffusion of S in place of Si, with one Si vacancy, along grain boundaries of TiSi2 (C54)", "what_changes": "the boundary", "about": "These values are gathered from the members' own records, and the series may have further members that aren't given here. A pair of members is compared in the methods that have both. The methods disagree on it if two put it in opposite orders, each by more than any stated margin, and it's otherwise too close to tell if one is within that margin. Signs are counted likewise. A percentage is null where the mean size is within the margin. Agreement between methods doesn't show that they're right.", "quantities": [{"quantity": "migration barrier in the easiest direction, in eV", "methods_and_checks": ["r²SCAN forms and saddles in the DFT code, from a learned potential's search, with the other methods as single points on those structures, scaled to their own lattices. They're at 0 K, with one defect in a small periodic cell. Each migration barrier counts from the lowest state in its own cell, so a boundary that binds the mover can have a higher one than the crystal and still carry more. A migration barrier leaves out the cost of forming the defect. Antisites weren't sought beside a guest, while one of the host's own defects stands for any small group that was found with that atom less or more. Too few measurements could be compared to pass or fail our migration barriers in conducting compounds. The mean error of r²SCAN was 1.56 eV for 3 loosely measured activation energies of guests in films of TiN (205% of their size, with all of ours too high). Such measurements disagree widely, and a film may have open gaps between its grains."], "members": [{"member": "(011) twin boundary", "r²SCAN": 1.64, "PBEsol": 1.54, "RPBE": 1.49}, {"member": "(101) twin boundary", "r²SCAN": 2.22, "PBEsol": 2.14, "RPBE": 2.02}, {"member": "(131) twin boundary", "r²SCAN": 2.13, "PBEsol": 2.14, "RPBE": 1.92}, {"member": "(113) twin boundary", "r²SCAN": 1.34, "PBEsol": 1.45, "RPBE": 1.27}], "agreement": {"margin": 0.05, "all methods": {"on_each_member's_sign": {"agree": 4, "disagree": 0}, "on_each_pair's_order": {"agree": 5, "disagree": 0, "too_close_to_tell": 1}}, "PBEsol against r²SCAN": {"on_each_member's_sign": {"agree": 4, "disagree": 0}, "on_each_pair's_order": {"agree": 5, "disagree": 0, "too_close_to_tell": 1}, "mean_difference": -0.015, "mean_absolute_difference_as_percent_of_the_mean_size": 4.1, "mean_absolute_difference_in_changes_between_members_as_percent_of_their_mean_size": 23.0}, "RPBE against r²SCAN": {"on_each_member's_sign": {"agree": 4, "disagree": 0}, "on_each_pair's_order": {"agree": 6, "disagree": 0}, "mean_difference": -0.158, "mean_absolute_difference_as_percent_of_the_mean_size": 8.6, "mean_absolute_difference_in_changes_between_members_as_percent_of_their_mean_size": 15.0}}}, {"quantity": "segregation energy of the lowest state, in eV (negative where it's bound)", "methods_and_checks": ["r²SCAN forms and saddles in the DFT code, from a learned potential's search, with the other methods as single points on those structures, scaled to their own lattices. They're at 0 K, with one defect in a small periodic cell. Each migration barrier counts from the lowest state in its own cell, so a boundary that binds the mover can have a higher one than the crystal and still carry more. A migration barrier leaves out the cost of forming the defect. Antisites weren't sought beside a guest, while one of the host's own defects stands for any small group that was found with that atom less or more. Too few measurements could be compared to pass or fail our migration barriers in conducting compounds. The mean error of r²SCAN was 1.56 eV for 3 loosely measured activation energies of guests in films of TiN (205% of their size, with all of ours too high). Such measurements disagree widely, and a film may have open gaps between its grains. "], "members": [{"member": "(011) twin boundary", "r²SCAN": -0.61, "PBEsol": -0.59, "RPBE": -0.6}, {"member": "(101) twin boundary", "r²SCAN": -1.29, "PBEsol": -1.22, "RPBE": -1.17}, {"member": "(131) twin boundary", "r²SCAN": -1.51, "PBEsol": -1.38, "RPBE": -1.33}, {"member": "(113) twin boundary", "r²SCAN": -1.84, "PBEsol": -1.83, "RPBE": -1.67}], "agreement": {"margin": 0.05, "all methods": {"on_each_member's_sign": {"agree": 4, "disagree": 0}, "on_each_pair's_order": {"agree": 6, "disagree": 0}}, "PBEsol against r²SCAN": {"on_each_member's_sign": {"agree": 4, "disagree": 0}, "on_each_pair's_order": {"agree": 6, "disagree": 0}, "mean_difference": 0.0575, "mean_absolute_difference_as_percent_of_the_mean_size": 4.4, "mean_absolute_difference_in_changes_between_members_as_percent_of_their_mean_size": 10.5}, "RPBE against r²SCAN": {"on_each_member's_sign": {"agree": 4, "disagree": 0}, "on_each_pair's_order": {"agree": 6, "disagree": 0}, "mean_difference": 0.12, "mean_absolute_difference_as_percent_of_the_mean_size": 9.1, "mean_absolute_difference_in_changes_between_members_as_percent_of_their_mean_size": 14.3}}}, {"quantity": "migration barrier in the easiest direction less the perfect crystal's, in eV", "methods_and_checks": ["r²SCAN forms and saddles in the DFT code, from a learned potential's search, with the other methods as single points on those structures, scaled to their own lattices. They're at 0 K, with one defect in a small periodic cell. Each migration barrier counts from the lowest state in its own cell, so a boundary that binds the mover can have a higher one than the crystal and still carry more. A migration barrier leaves out the cost of forming the defect. Antisites weren't sought beside a guest, while one of the host's own defects stands for any small group that was found with that atom less or more. Too few measurements could be compared to pass or fail our migration barriers in conducting compounds. The mean error of r²SCAN was 1.56 eV for 3 loosely measured activation energies of guests in films of TiN (205% of their size, with all of ours too high). Such measurements disagree widely, and a film may have open gaps between its grains."], "members": [{"member": "(011) twin boundary", "r²SCAN": 0.74, "PBEsol": 0.55, "RPBE": 0.61}, {"member": "(101) twin boundary", "r²SCAN": 1.33, "PBEsol": 1.15, "RPBE": 1.14}, {"member": "(131) twin boundary", "r²SCAN": 1.24, "PBEsol": 1.15, "RPBE": 1.04}, {"member": "(113) twin boundary", "r²SCAN": 0.44, "PBEsol": 0.46, "RPBE": 0.39}], "agreement": {"margin": 0.05, "all methods": {"on_each_member's_sign": {"agree": 4, "disagree": 0}, "on_each_pair's_order": {"agree": 5, "disagree": 0, "too_close_to_tell": 1}}, "PBEsol against r²SCAN": {"on_each_member's_sign": {"agree": 4, "disagree": 0}, "on_each_pair's_order": {"agree": 5, "disagree": 0, "too_close_to_tell": 1}, "mean_difference": -0.11, "mean_absolute_difference_as_percent_of_the_mean_size": 12.8, "mean_absolute_difference_in_changes_between_members_as_percent_of_their_mean_size": 22.7}, "RPBE against r²SCAN": {"on_each_member's_sign": {"agree": 4, "disagree": 0}, "on_each_pair's_order": {"agree": 6, "disagree": 0}, "mean_difference": -0.143, "mean_absolute_difference_as_percent_of_the_mean_size": 15.2, "mean_absolute_difference_in_changes_between_members_as_percent_of_their_mean_size": 16.1}}}, {"quantity": "activation energy of that mover's dilute flux in the easiest direction less the perfect crystal's, in eV (with the segregation energy counted)", "methods_and_checks": ["r²SCAN forms and saddles in the DFT code, from a learned potential's search, with the other methods as single points on those structures, scaled to their own lattices. They're at 0 K, with one defect in a small periodic cell. Each migration barrier counts from the lowest state in its own cell, so a boundary that binds the mover can have a higher one than the crystal and still carry more. A migration barrier leaves out the cost of forming the defect. Antisites weren't sought beside a guest, while one of the host's own defects stands for any small group that was found with that atom less or more. Too few measurements could be compared to pass or fail our migration barriers in conducting compounds. The mean error of r²SCAN was 1.56 eV for 3 loosely measured activation energies of guests in films of TiN (205% of their size, with all of ours too high). Such measurements disagree widely, and a film may have open gaps between its grains. "], "members": [{"member": "(011) twin boundary", "r²SCAN": 0.13, "PBEsol": -0.04, "RPBE": 0.01}, {"member": "(101) twin boundary", "r²SCAN": 0.04, "PBEsol": -0.07, "RPBE": -0.03}, {"member": "(131) twin boundary", "r²SCAN": -0.27, "PBEsol": -0.24, "RPBE": -0.29}, {"member": "(113) twin boundary", "r²SCAN": -1.4, "PBEsol": -1.37, "RPBE": -1.28}], "agreement": {"margin": 0.05, "all methods": {"on_each_member's_sign": {"agree": 2, "disagree": 0, "too_close_to_tell": 2}, "on_each_pair's_order": {"agree": 5, "disagree": 0, "too_close_to_tell": 1}}, "PBEsol against r²SCAN": {"on_each_member's_sign": {"agree": 2, "disagree": 0, "too_close_to_tell": 2}, "on_each_pair's_order": {"agree": 5, "disagree": 0, "too_close_to_tell": 1}, "mean_difference": -0.055, "mean_absolute_difference_as_percent_of_the_mean_size": 18.5, "mean_absolute_difference_in_changes_between_members_as_percent_of_their_mean_size": 15.1}, "RPBE against r²SCAN": {"on_each_member's_sign": {"agree": 2, "disagree": 0, "too_close_to_tell": 2}, "on_each_pair's_order": {"agree": 5, "disagree": 0, "too_close_to_tell": 1}, "mean_difference": -0.0225, "mean_absolute_difference_as_percent_of_the_mean_size": 17.9, "mean_absolute_difference_in_changes_between_members_as_percent_of_their_mean_size": 15.7}}}]}